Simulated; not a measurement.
{"material": "Cm AlGa₃N₄(010) [wurtzite (11-20)] on Cmcm InI(010)", "family": "junctions of semiconductors and insulators", "design": {"substrate": "InI", "film": "AlGa3N4", "fit": 1}, "method": "One abrupt interface between two stoichiometric slabs in vacuum, at 0 K, with the film strained to the substrate. Indices are on the axes of each space group's standard setting. Each crystal was relaxed beforehand in r²SCAN+rVV10 in VASP. The learned potential PET-MAD ranked its faces and endings, and with D3 chose the arrangement, and but for magnetic metals and some other magnets set the film's thinning and inner displacements and each slab's far face, which DFT holds as they are. r²SCAN+rVV10 in our DFT code (PAW, 480 eV, dipole correction) relaxed up to 6 Å on each side of the interface, and the same atoms of each slab alone, for up to three pairs of endings. The values are those of the pair with the highest work of separation less the cost of its two cuts, which is the potential's less what the bare slabs gain in DFT. Band edges are those of the unstrained bulk crystals in HSE06, plus any spin–orbit shift from r²SCAN in VASP, lined up by the atoms' potentials in each slab's middle, and followed to the interface along any field there.", "check_against_measurements": {"summary": "The valence offsets were compared with published measurements on 103 pairs, whatever face was measured, and the conduction offsets on 40, many of them derived from measured gaps. They were 0.91 and 0.93 eV off (root mean square). Half of the valence offsets were within 0.38 eV, but 19 missed by over 1 eV, and the worst by 3.9 eV. Sorted afterwards, those with a face that is said to be made neutral by a partly filled plane, or with a warning of a field, did no better than predicting no change, and those with a gap of over 6 eV were about 1.2 eV off. The work and the dipole are unchecked. About a fifth of the library was added after this comparison: most of its magnets, ordered alloys and semimetals, every crystal of over 24 atoms, and those with Pr, Nd or a noble gas.", "properties": {"valence offset": {"bar": "missed, with a mean error in a change of 0.92 eV, against a bar of 0.35 and 1.76 for predicting no change", "least_change_taken_as_resolved": "0.95 eV"}, "conduction offset": {"bar": "missed, with a mean error in a change of 0.70 eV, against a bar of 0.35 and 1.42 for predicting no change", "least_change_taken_as_resolved": "0.95 eV"}}}, "known_limit": "Our DFT code often warns that a k-mesh, which is shifted off Γ, lacks the crystal's symmetry. For 107 bulk crystals with that warning, the HSE06 gaps were within 0.1 eV of VASP's. Its effect on the slabs is untested.", "warnings": ["AlGa₃N₄ is a small ordered cell, which stands for a crystal whose mixed atoms are usually disordered. Its gap and band edges may differ from a random one's by a few tenths of an eV.", "Nothing tests how far the two crystals would react in time, or whether this interface could be grown. Other faces, endings or oxygen contents can give very different values."], "caution": "Some of these results are doubtful; see the notes after them.", "substrate": {"formula": "InI", "space_group": "Cmcm", "lattice_lengths_A": [4.852, 12.628, 4.711], "face": "(010)", "cells_in_the_ending": 1, "outer_planes_before_relaxing": "In, I at 0.6 Å", "on_the_relaxed_bare_face": "each element's outermost atom lies at a depth of 0.0 Å for In and 0.6 Å for I", "hse06_gap_eV": 1.42, "r2scan_rvv10_gap_without_spin_orbit_coupling_eV": 1.26, "spin_orbit_coupling_included": true, "bare_ionisation_energy_eV": 4.67, "bare_electron_affinity_eV": 3.25}, "film": {"formula": "AlGa3N4", "space_group": "Cm", "lattice_lengths_A": [11.642, 3.161, 5.475], "face": "(010)", "cells_in_the_ending": 1, "outer_planes_before_relaxing": "AlGa₃N₄, AlGa₃N₄ at 1.6 Å", "on_the_relaxed_bare_face": "each element's outermost atom lies at a depth of 0.0 Å for N, 0.2 Å for Ga and 0.3 Å for Al", "note": "The lattice lengths are the unstrained crystal's, and the bare levels the strained film's.", "hse06_gap_eV": 3.73, "r2scan_rvv10_gap_without_spin_orbit_coupling_eV": 2.87, "spin_orbit_coupling_included": true, "bare_ionisation_energy_eV": 6.72, "bare_electron_affinity_eV": 2.98}, "fit": "2 cells of AlGa₃N₄(010) on 5 of InI(010), with [101] along [10-2], in 114.3 Å² and 272 atoms; the film is strained by +3.4% and −1.8% in the plane and −0.1% along its normal", "values": {"valence_offset_eV": -1.52, "conduction_offset_eV": 0.8, "work_of_separation_J_per_m2": 0.67, "shortest_distance_across_A": 2.26, "interface_dipole_eV": 0.53, "alignment": "straddling (type I), with the lower conduction edge in InI and the higher valence edge in InI"}, "standard_errors": {}, "definitions": {"valence_offset_eV": "The film's valence edge less the substrate's.", "conduction_offset_eV": "The film's conduction edge less the substrate's.", "work_of_separation_J_per_m2": "The energy to part the interface into two relaxed slabs, with the film still strained.", "shortest_distance_across_A": "The shortest distance between an atom of the substrate and one of the film.", "interface_dipole_eV": "How far joining raises the film's levels against the substrate's, from where a common vacuum level puts them."}, "search": ["the learned potential PET-MAD, with D3's dispersion, relaxed 32 placings, and has a work of separation of 0.64 J/m² for this one", "InI ends, before relaxing and in one cell of its face, in In, I at 0.6 Å", "AlGa₃N₄ ends, before relaxing and in one cell of its face, in AlGa₃N₄, AlGa₃N₄ at 1.6 Å", "AlGa₃N₄'s indices are on its ordered cell's axes, and its (010) is the (11-20) face of its parent wurtzite"], "other_endings": [], "bonding": "shortest distance across 2.26 Å (N–In, the film's atom first); contacts within 1.17 times their covalent radii and 0.7 Å of both atoms' shortest: N–In 3.5 per nm² at 2.26–2.48 Å, Ga–In 2.6 per nm² at 2.60–3.02 Å, Ga–I 0.9 per nm² at 2.74 Å, Al–I 1.7 per nm² at 2.86–2.87 Å", "structure": {"cell_A": [[-9.422, 4.852, 0.0], [-4.711, -9.704, 0.0], [0.0, 0.0, 56.0]], "symbols": "In I I In In I I In In I I In In I I In In I I In In I I In In I I In In I I In In I I In In I I In In I I In In I I In In I I In In I I In In I I In In I I In In I I In In I I In In I I In In I I In Ga Ga Ga Al N N N N Ga Ga Ga Al N N N N Ga Ga Ga Al N N N N Ga Ga Ga Al N N N N Ga Ga Ga Al N N N N Ga Ga Ga Al N N N N Ga Ga Ga Al N N N N Ga Ga Ga Al N N N N Ga Ga Ga Al N N N N Ga Ga Ga Al N N N N Ga Ga Ga Al N N N N Ga Ga Ga Al N N N N Ga Ga Ga Al N N N N Ga Ga Ga Al N N N N Ga Ga Ga Al N N N N Ga Ga Ga Al N N N N Ga Ga Ga Al N N N N Ga Ga Ga Al N N N N Ga Ga Ga Al N N N N Ga Ga Ga Al N N N N Ga Ga Ga Al N N N N Ga Ga Ga Al N N N N Ga Ga Ga Al N N N N Ga Ga Ga Al N N N N", "substrate_atoms": 80, "positions_from_the_learned_potential_A": [[-8.24, -0.0, 6.66], [-5.88, -2.42, 7.24], [-8.24, -4.85, 9.87], [-5.9, -2.44, 10.45], [-8.24, -2.43, 12.97], [-5.89, -0.0, 13.56], [-8.24, -2.43, 16.18], [-5.89, -4.85, 16.76], [-8.24, -0.0, 19.28], [-5.89, -2.43, 19.87], [-8.24, -4.85, 22.49], [-5.89, -2.43, 23.08], [-8.16, -2.83, 25.68], [-5.91, -0.1, 26.04], [-7.48, -2.44, 28.8], [-5.72, -5.43, 30.15], [-12.95, -4.85, 6.66], [-5.88, 2.43, 7.24], [-8.24, 0.0, 9.87], [-5.9, 2.42, 10.45], [-8.24, 2.43, 12.97], [-10.6, -4.85, 13.56], [-8.24, 2.43, 16.18], [-5.89, 0.0, 16.76], [-12.96, -4.85, 19.28], [-5.89, 2.43, 19.87], [-8.24, 0.0, 22.49], [-5.89, 2.43, 23.08], [-8.22, 2.11, 25.51], [-10.58, -4.83, 26.36], [-8.47, 4.03, 29.23], [-7.15, 1.62, 30.42], [-3.52, -0.0, 6.66], [-10.59, 2.43, 7.24], [-3.53, -4.85, 9.87], [-1.18, -2.44, 10.45], [-3.53, -2.43, 12.97], [-1.18, -0.0, 13.56], [-3.53, -2.43, 16.18], [-10.6, 0.0, 16.76], [-3.53, -0.0, 19.28], [-10.6, 2.43, 19.87], [-3.53, -4.85, 22.49], [-1.18, -2.43, 23.08], [-3.56, -2.87, 25.64], [-1.28, -0.07, 26.01], [-3.37, -1.96, 29.36], [-10.13, 1.12, 29.57], [-8.24, -4.85, 6.66], [-5.88, -7.27, 7.24], [-3.53, 0.0, 9.87], [-5.9, -7.29, 10.45], [-8.24, -7.28, 12.97], [-5.89, -4.85, 13.56], [-8.24, -7.28, 16.18], [-1.18, 0.0, 16.76], [-8.24, -4.85, 19.28], [-5.89, -7.28, 19.87], [-3.53, 0.0, 22.49], [-5.89, -7.28, 23.08], [-8.34, -7.55, 25.58], [-5.69, -5.19, 26.45], [-4.65, 2.05, 29.12], [-1.73, 0.88, 29.44], [-3.52, -4.85, 6.66], [-10.59, -2.42, 7.24], [-12.95, -4.85, 9.87], [-10.61, -2.44, 10.45], [-12.96, -2.43, 12.97], [-10.6, -0.0, 13.56], [-3.53, -7.28, 16.18], [-10.6, -4.85, 16.76], [-3.53, -4.85, 19.28], [-10.6, -2.43, 19.87], [-12.96, -4.85, 22.49], [-10.6, -2.43, 23.08], [-12.92, -2.78, 25.46], [-10.5, -0.13, 26.1], [-12.03, -1.5, 29.64], [-9.69, -3.27, 30.39], [-1.9, -0.6, 49.11], [-9.6, 1.75, 49.09], [-6.61, 1.84, 49.1], [-4.91, -0.66, 49.07], [-9.62, 3.59, 49.24], [-8.08, 0.74, 49.34], [-4.94, 1.13, 49.29], [-3.42, -1.63, 49.29], [-10.19, -5.24, 47.79], [-3.9, 1.67, 47.78], [-3.13, -2.79, 47.79], [-8.62, 4.09, 47.75], [-6.05, -1.26, 47.72], [-2.16, 0.74, 47.75], [-13.16, -3.74, 47.74], [-6.92, 3.18, 47.75], [-1.93, -0.38, 46.14], [-9.79, 1.65, 46.13], [-6.65, 2.06, 46.13], [-5.08, -0.77, 46.13], [-9.56, 3.6, 46.15], [-8.05, 0.73, 46.17], [-4.9, 1.12, 46.16], [-3.37, -1.67, 46.16], [-10.16, -5.22, 44.58], [-3.91, 1.64, 44.58], [-3.12, -2.77, 44.58], [-8.62, 4.08, 44.58], [-6.03, -1.26, 44.58], [-2.15, 0.74, 44.58], [-13.16, -3.73, 44.58], [-6.91, 3.2, 44.58], [-1.92, -0.37, 43.0], [-9.8, 1.64, 43.0], [-6.66, 2.08, 43.0], [-5.09, -0.77, 43.0], [-9.56, 3.59, 43.0], [-8.04, 0.74, 43.0], [-4.92, 1.12, 43.0], [-3.37, -1.65, 43.0], [-10.16, -5.22, 41.42], [-3.91, 1.64, 41.42], [-3.12, -2.77, 41.42], [-8.62, 4.08, 41.42], [-6.03, -1.26, 41.42], [-2.15, 0.74, 41.42], [-13.16, -3.73, 41.42], [-6.91, 3.2, 41.42], [-1.92, -0.37, 39.84], [-9.8, 1.64, 39.84], [-6.66, 2.08, 39.84], [-5.09, -0.77, 39.84], [-9.56, 3.59, 39.84], [-8.04, 0.74, 39.84], [-4.92, 1.12, 39.84], [-3.37, -1.65, 39.84], [-10.16, -5.22, 38.27], [-3.91, 1.64, 38.27], [-3.12, -2.77, 38.27], [-8.62, 4.08, 38.27], [-6.03, -1.26, 38.27], [-2.15, 0.74, 38.27], [-13.16, -3.73, 38.27], [-6.91, 3.2, 38.26], [-1.93, -0.38, 36.68], [-9.8, 1.65, 36.69], [-6.65, 2.07, 36.7], [-5.08, -0.77, 36.7], [-9.57, 3.59, 36.68], [-8.05, 0.74, 36.68], [-4.91, 1.12, 36.68], [-3.37, -1.66, 36.67], [-10.17, -5.23, 35.13], [-3.89, 1.65, 35.13], [-3.11, -2.78, 35.09], [-8.63, 4.07, 35.12], [-6.01, -1.24, 35.13], [-2.15, 0.7, 35.06], [-13.15, -3.74, 35.14], [-6.91, 3.18, 35.12], [-1.94, -0.42, 33.45], [-9.8, 1.64, 33.47], [-6.65, 2.05, 33.57], [-5.08, -0.76, 33.52], [-9.57, 3.58, 33.48], [-8.06, 0.73, 33.52], [-4.9, 1.11, 33.51], [-3.38, -1.7, 33.44], [-10.09, -5.33, 32.01], [-3.74, 1.77, 32.12], [-3.14, -2.93, 31.94], [-8.44, 4.19, 32.1], [-6.1, -1.26, 32.07], [-2.17, 0.76, 31.88], [-13.16, -3.71, 32.07], [-6.88, 3.19, 32.02], [-4.26, -5.46, 49.11], [-11.96, -3.11, 49.09], [-8.97, -3.01, 49.1], [-7.26, -5.51, 49.07], [-11.97, -1.26, 49.24], [-10.44, -4.11, 49.34], [-7.29, -3.72, 49.29], [-5.78, -6.49, 49.29], [-7.83, -0.39, 47.79], [-6.25, -3.19, 47.78], [-5.49, -7.65, 47.79], [-10.97, -0.76, 47.75], [-8.4, -6.11, 47.72], [-4.51, -4.12, 47.75], [-10.81, 1.12, 47.74], [-9.27, -1.67, 47.75], [-4.28, -5.23, 46.14], [-12.15, -3.2, 46.13], [-9.0, -2.79, 46.13], [-7.44, -5.62, 46.13], [-11.91, -1.25, 46.15], [-10.4, -4.13, 46.17], [-7.26, -3.73, 46.16], [-5.73, -6.52, 46.16], [-7.81, -0.37, 44.58], [-6.26, -3.21, 44.58], [-5.48, -7.63, 44.58], [-10.98, -0.77, 44.58], [-8.38, -6.12, 44.58], [-4.51, -4.11, 44.58], [-10.81, 1.12, 44.58], [-9.26, -1.65, 44.58], [-4.27, -5.22, 43.0], [-12.15, -3.21, 43.0], [-9.01, -2.77, 43.0], [-7.44, -5.63, 43.0], [-11.91, -1.26, 43.0], [-10.4, -4.11, 43.0], [-7.27, -3.73, 43.0], [-5.73, -6.5, 43.0], [-7.81, -0.37, 41.42], [-6.26, -3.21, 41.42], [-5.48, -7.63, 41.42], [-10.98, -0.77, 41.42], [-8.38, -6.12, 41.42], [-4.51, -4.11, 41.42], [-10.81, 1.12, 41.42], [-9.26, -1.65, 41.42], [-4.27, -5.22, 39.84], [-12.15, -3.21, 39.84], [-9.01, -2.77, 39.84], [-7.44, -5.63, 39.84], [-11.91, -1.26, 39.84], [-10.4, -4.11, 39.84], [-7.27, -3.73, 39.84], [-5.73, -6.5, 39.84], [-7.81, -0.37, 38.27], [-6.26, -3.21, 38.27], [-5.48, -7.63, 38.27], [-10.98, -0.77, 38.27], [-8.38, -6.12, 38.27], [-4.51, -4.11, 38.27], [-10.81, 1.12, 38.27], [-9.26, -1.65, 38.26], [-4.28, -5.22, 36.69], [-12.14, -3.2, 36.71], [-9.01, -2.77, 36.7], [-7.44, -5.62, 36.71], [-11.92, -1.26, 36.69], [-10.4, -4.11, 36.69], [-7.28, -3.74, 36.7], [-5.73, -6.51, 36.69], [-7.81, -0.37, 35.12], [-6.26, -3.18, 35.17], [-5.47, -7.66, 35.17], [-10.97, -0.76, 35.14], [-8.39, -6.12, 35.16], [-4.52, -4.11, 35.1], [-10.8, 1.13, 35.09], [-9.27, -1.65, 35.12], [-4.3, -5.23, 33.53], [-12.13, -3.2, 33.57], [-9.03, -2.78, 33.56], [-7.45, -5.61, 33.59], [-11.94, -1.25, 33.56], [-10.4, -4.12, 33.55], [-7.3, -3.73, 33.58], [-5.74, -6.51, 33.57], [-7.8, -0.49, 32.0], [-6.11, -3.07, 32.27], [-5.4, -7.84, 32.27], [-10.93, -0.74, 32.1], [-8.37, -6.09, 32.09], [-4.62, -4.15, 31.93], [-10.84, 1.09, 31.91], [-9.32, -1.66, 31.96]], "relaxed_positions_A": [[-8.24, -0.0, 6.66], [-5.88, -2.42, 7.24], [-8.24, -4.85, 9.87], [-5.9, -2.44, 10.45], [-8.24, -2.43, 12.97], [-5.89, 0.0, 13.56], [-8.24, -2.43, 16.18], [-5.89, -4.85, 16.76], [-8.24, 0.0, 19.28], [-5.89, -2.43, 19.87], [-8.24, -4.85, 22.49], [-5.89, -2.43, 23.08], [-8.12, -2.92, 25.7], [-5.94, -0.14, 26.09], [-7.33, -2.79, 28.99], [-5.72, -5.49, 30.24], [-12.95, -4.85, 6.66], [-5.88, 2.43, 7.24], [-8.24, 0.0, 9.87], [-5.9, 2.42, 10.45], [-8.24, 2.43, 12.97], [-10.6, -4.85, 13.56], [-8.24, 2.43, 16.18], [-5.89, 0.0, 16.76], [-12.96, -4.85, 19.28], [-5.89, 2.43, 19.87], [-8.24, 0.0, 22.49], [-5.89, 2.43, 23.08], [-8.22, 2.03, 25.52], [-10.56, -4.86, 26.34], [-8.51, 4.03, 29.22], [-7.17, 1.65, 30.41], [-3.52, -0.0, 6.66], [-10.59, 2.43, 7.24], [-3.53, -4.85, 9.87], [-1.18, -2.44, 10.45], [-3.53, -2.43, 12.97], [-1.18, 0.0, 13.56], [-3.53, -2.43, 16.18], [-10.6, 0.0, 16.76], [-3.53, 0.0, 19.28], [-10.6, 2.43, 19.87], [-3.53, -4.85, 22.49], [-1.18, -2.43, 23.08], [-3.57, -2.91, 25.64], [-1.3, -0.14, 26.0], [-3.41, -1.91, 29.39], [-10.16, 1.13, 29.46], [-8.24, -4.85, 6.66], [-5.88, -7.27, 7.24], [-3.53, 0.0, 9.87], [-5.9, -7.29, 10.45], [-8.24, -7.28, 12.97], [-5.89, -4.85, 13.56], [-8.24, -7.28, 16.18], [-1.18, 0.0, 16.76], [-8.24, -4.85, 19.28], [-5.89, -7.28, 19.87], [-3.53, 0.0, 22.49], [-5.89, -7.28, 23.08], [-8.34, -7.62, 25.59], [-5.68, -5.26, 26.47], [-4.66, 2.08, 29.13], [-1.76, 0.88, 29.44], [-3.52, -4.85, 6.66], [-10.59, -2.42, 7.24], [-12.95, -4.85, 9.87], [-10.61, -2.44, 10.45], [-12.96, -2.43, 12.97], [-10.6, 0.0, 13.56], [-3.53, -7.28, 16.18], [-10.6, -4.85, 16.76], [-3.53, -4.85, 19.28], [-10.6, -2.43, 19.87], [-12.96, -4.85, 22.49], [-10.6, -2.43, 23.08], [-12.94, -2.84, 25.45], [-10.52, -0.19, 26.03], [-12.02, -1.51, 29.58], [-9.77, -3.25, 30.4], [-1.9, -0.59, 49.11], [-9.59, 1.76, 49.09], [-6.61, 1.86, 49.1], [-4.9, -0.64, 49.07], [-9.61, 3.61, 49.24], [-8.07, 0.75, 49.34], [-4.93, 1.15, 49.3], [-3.41, -1.62, 49.3], [-10.18, -5.22, 47.79], [-3.89, 1.68, 47.78], [-3.13, -2.78, 47.79], [-8.61, 4.11, 47.76], [-6.04, -1.24, 47.73], [-2.15, 0.75, 47.76], [-13.16, -3.72, 47.74], [-6.91, 3.2, 47.75], [-1.92, -0.36, 46.14], [-9.78, 1.67, 46.14], [-6.64, 2.08, 46.14], [-5.08, -0.76, 46.14], [-9.55, 3.61, 46.16], [-8.04, 0.74, 46.17], [-4.9, 1.14, 46.16], [-3.37, -1.66, 46.17], [-10.16, -5.21, 44.58], [-3.9, 1.66, 44.58], [-3.12, -2.76, 44.58], [-8.62, 4.09, 44.58], [-6.02, -1.25, 44.58], [-2.15, 0.75, 44.58], [-13.16, -3.72, 44.58], [-6.9, 3.21, 44.58], [-1.91, -0.36, 43.01], [-9.79, 1.66, 43.01], [-6.65, 2.09, 43.01], [-5.08, -0.76, 43.01], [-9.55, 3.6, 43.01], [-8.04, 0.75, 43.01], [-4.91, 1.13, 43.01], [-3.37, -1.64, 43.01], [-10.16, -5.21, 41.43], [-3.9, 1.66, 41.43], [-3.12, -2.76, 41.43], [-8.62, 4.09, 41.43], [-6.02, -1.25, 41.43], [-2.15, 0.75, 41.43], [-13.16, -3.72, 41.43], [-6.9, 3.21, 41.43], [-1.91, -0.36, 39.85], [-9.79, 1.66, 39.85], [-6.65, 2.09, 39.85], [-5.08, -0.76, 39.85], [-9.55, 3.6, 39.85], [-8.04, 0.75, 39.85], [-4.91, 1.13, 39.85], [-3.37, -1.64, 39.85], [-10.16, -5.21, 38.27], [-3.9, 1.66, 38.27], [-3.12, -2.76, 38.27], [-8.62, 4.09, 38.27], [-6.02, -1.25, 38.27], [-2.15, 0.75, 38.27], [-13.16, -3.72, 38.27], [-6.9, 3.21, 38.27], [-1.92, -0.36, 36.68], [-9.79, 1.66, 36.69], [-6.65, 2.09, 36.7], [-5.08, -0.75, 36.7], [-9.56, 3.6, 36.69], [-8.04, 0.75, 36.69], [-4.91, 1.13, 36.69], [-3.37, -1.65, 36.67], [-10.17, -5.21, 35.13], [-3.89, 1.66, 35.12], [-3.11, -2.76, 35.09], [-8.63, 4.09, 35.11], [-6.01, -1.22, 35.14], [-2.15, 0.72, 35.07], [-13.15, -3.72, 35.15], [-6.91, 3.2, 35.13], [-1.93, -0.39, 33.44], [-9.8, 1.66, 33.46], [-6.65, 2.07, 33.56], [-5.08, -0.74, 33.52], [-9.56, 3.6, 33.48], [-8.06, 0.75, 33.52], [-4.9, 1.14, 33.51], [-3.38, -1.68, 33.44], [-10.09, -5.29, 31.98], [-3.74, 1.79, 32.11], [-3.14, -2.91, 31.93], [-8.44, 4.21, 32.08], [-6.11, -1.24, 32.09], [-2.16, 0.78, 31.88], [-13.18, -3.69, 32.08], [-6.88, 3.21, 32.02], [-4.25, -5.44, 49.11], [-11.95, -3.09, 49.09], [-8.96, -2.99, 49.1], [-7.26, -5.5, 49.07], [-11.97, -1.25, 49.24], [-10.43, -4.1, 49.34], [-7.29, -3.71, 49.3], [-5.77, -6.47, 49.3], [-7.83, -0.37, 47.79], [-6.25, -3.17, 47.78], [-5.48, -7.63, 47.79], [-10.97, -0.74, 47.76], [-8.4, -6.09, 47.73], [-4.51, -4.1, 47.76], [-10.8, 1.13, 47.74], [-9.26, -1.65, 47.75], [-4.28, -5.21, 46.14], [-12.14, -3.18, 46.14], [-9.0, -2.77, 46.14], [-7.43, -5.61, 46.14], [-11.9, -1.24, 46.16], [-10.39, -4.11, 46.17], [-7.25, -3.72, 46.16], [-5.72, -6.51, 46.17], [-7.8, -0.36, 44.58], [-6.26, -3.19, 44.58], [-5.47, -7.61, 44.58], [-10.97, -0.76, 44.58], [-8.37, -6.1, 44.58], [-4.5, -4.1, 44.58], [-10.8, 1.13, 44.58], [-9.25, -1.64, 44.58], [-4.27, -5.21, 43.01], [-12.15, -3.19, 43.01], [-9.0, -2.76, 43.01], [-7.44, -5.61, 43.01], [-11.91, -1.25, 43.01], [-10.39, -4.1, 43.01], [-7.27, -3.72, 43.01], [-5.72, -6.49, 43.01], [-7.8, -0.36, 41.43], [-6.26, -3.19, 41.43], [-5.47, -7.61, 41.43], [-10.97, -0.76, 41.43], [-8.37, -6.1, 41.43], [-4.5, -4.1, 41.43], [-10.8, 1.13, 41.43], [-9.25, -1.64, 41.43], [-4.27, -5.21, 39.85], [-12.15, -3.19, 39.85], [-9.0, -2.76, 39.85], [-7.44, -5.61, 39.85], [-11.91, -1.25, 39.85], [-10.39, -4.1, 39.85], [-7.27, -3.72, 39.85], [-5.72, -6.49, 39.85], [-7.8, -0.36, 38.27], [-6.26, -3.19, 38.27], [-5.47, -7.61, 38.27], [-10.97, -0.76, 38.27], [-8.37, -6.1, 38.27], [-4.5, -4.1, 38.27], [-10.8, 1.13, 38.27], [-9.25, -1.64, 38.27], [-4.27, -5.2, 36.69], [-12.14, -3.19, 36.71], [-9.01, -2.76, 36.7], [-7.44, -5.61, 36.71], [-11.92, -1.24, 36.7], [-10.39, -4.1, 36.7], [-7.27, -3.72, 36.7], [-5.72, -6.5, 36.7], [-7.81, -0.35, 35.11], [-6.25, -3.16, 35.16], [-5.47, -7.64, 35.15], [-10.98, -0.74, 35.14], [-8.38, -6.1, 35.16], [-4.51, -4.09, 35.11], [-10.79, 1.15, 35.09], [-9.27, -1.63, 35.12], [-4.3, -5.21, 33.52], [-12.13, -3.18, 33.56], [-9.03, -2.75, 33.55], [-7.45, -5.59, 33.58], [-11.94, -1.22, 33.56], [-10.4, -4.1, 33.56], [-7.3, -3.71, 33.58], [-5.74, -6.49, 33.58], [-7.79, -0.45, 31.97], [-6.14, -3.05, 32.22], [-5.41, -7.77, 32.2], [-10.92, -0.7, 32.1], [-8.38, -6.07, 32.09], [-4.62, -4.14, 31.92], [-10.84, 1.12, 31.91], [-9.33, -1.64, 31.96]], "largest_force_eV_per_A": 0.078}, "notes_on_the_results": {"warnings": ["The joined cell has rearranged, moving an atom of In in InI by 2.3 Å, and another search could end elsewhere.", "The crystals have begun to react or mix, and the values include that. These atoms have lost at least half of their shortest bonds to their own crystal, and are bonded to the other: 2 In of InI (from I to N)."]}, "run_times": ["structure search with the learned potential PET-MAD and D3 (272 atoms): 1,235 s on 16 vCPUs (AMD EPYC).", "r²SCAN+rVV10 potentials and edges of a bulk crystal in our DFT code, 2 runs (4 to 8 atoms): 4 to 8 s each on 16 vCPUs (AMD EPYC, Intel Xeon).", "HSE06 band edges of a bulk crystal in our DFT code, 2 runs (4 to 8 atoms): 8 to 14 s each on 16 vCPUs (AMD EPYC, Intel Xeon).", "r²SCAN+rVV10 relaxation of a slab in our DFT code, 3 runs (80 to 272 atoms): 55 to 1,551 s each on 16 vCPUs (AMD EPYC, Intel Xeon).", "r²SCAN+rVV10 single point of a slab in our DFT code, 3 runs (80 to 272 atoms): 51 to 493 s each on 16 vCPUs (AMD EPYC, Intel Xeon)."]}